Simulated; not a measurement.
{"series": "Paramagnetic Re on a cation's site, where that cation's formal charge and the defect's charge add to +4, with S = 3/2", "what_changes": "the host or the site, and with them perhaps the atom that holds the spin", "about": "These values are gathered from the members' own records, and the series may have further members that aren't given here. A pair of members is compared in the methods that have both. The methods disagree on it if two put it in opposite orders, each by more than any stated margin, and it's otherwise too close to tell if one is within that margin. Signs are counted likewise. A percentage is null where the mean size is within the margin. Agreement between methods doesn't show that they're right.", "quantities": [{"quantity": "the net spin in the space that is nearer to the guest than to any other atom, in electrons", "methods_and_checks": ["These are calculated by DFT in VASP, in HSE06, a dielectric-dependent PBE0, r²SCAN and PBEsol, all at HSE06's static structure, with no spin–orbit coupling. Even in the hybrids, a small isotropic part can be off by tens of per cent or more for that reason, as each record's tests on radicals show. Each cell has one k-point. For the same spin density a coupling goes as 1/S. Against measured couplings, HSE06's median error in size was 7% for nuclei other than transition-metal guests' own, which passed our check, and 39% for those, which missed it: d³ and d⁵ ions were too small, and the d⁷ and d⁸ ions of Co, Ni and Cu too large."], "members": [{"member": "Re_Al(+1) in α-Al₂O₃", "HSE06": 2.267, "DD-PBE0": 2.293, "r²SCAN": 2.218, "PBEsol": 2.121}, {"member": "Re_Ga(+1) in crystalline InGaZnO₄, with Ga and Zn ordered in rows", "HSE06": 2.213, "DD-PBE0": 2.211, "r²SCAN": 2.127, "PBEsol": 1.948}, {"member": "Re_Ga(+1) in β-Ga₂O₃", "note": "on site 2 of Ga's 2 kinds (6 O at a mean 2.00 Å in the crystal)", "HSE06": 2.314, "DD-PBE0": 2.319, "r²SCAN": 2.256, "PBEsol": 2.149}, {"member": "Re_Hf(0) in monoclinic HfO₂", "HSE06": 2.332, "DD-PBE0": 2.317, "r²SCAN": 2.271, "PBEsol": 2.16}, {"member": "Re_Mg(+2) in rock-salt MgO", "HSE06": 2.251, "DD-PBE0": 2.284, "r²SCAN": 2.194, "PBEsol": 2.086}, {"member": "Re_Sn(0) in rutile SnO₂", "HSE06": 2.329, "DD-PBE0": 2.324, "r²SCAN": 2.265, "PBEsol": 2.047}, {"member": "Re_Ti(0) in rutile TiO₂", "note": "the PAW file's error in its metal's a is large", "HSE06": 2.148, "r²SCAN": 2.004, "PBEsol": 1.774}, {"member": "Re_Ti(0) in tetragonal SrTiO₃", "note": "its own record has a further note; the PAW file's error in its metal's a is large", "HSE06": 1.957, "DD-PBE0": 1.857, "r²SCAN": 1.758, "PBEsol": 1.466}, {"member": "Re_Zn(+2) in wurtzite ZnO", "HSE06": 2.245, "DD-PBE0": 2.232, "r²SCAN": 2.139, "PBEsol": 1.912}, {"member": "Re_Zr(0) in monoclinic ZrO₂", "note": "a small coupling of Zr is rough", "HSE06": 2.323, "DD-PBE0": 2.3, "r²SCAN": 2.256, "PBEsol": 2.137}], "agreement": {"margin": 0.02, "all methods": {"on_each_member's_sign": {"agree": 10, "disagree": 0}, "on_each_pair's_order": {"agree": 32, "disagree": 4, "too_close_to_tell": 9}}, "r²SCAN against HSE06": {"on_each_member's_sign": {"agree": 10, "disagree": 0}, "on_each_pair's_order": {"agree": 36, "disagree": 0, "too_close_to_tell": 9}, "mean_difference": -0.0891, "mean_absolute_difference_as_percent_of_the_mean_size": 4.0, "mean_absolute_difference_in_changes_between_members_as_percent_of_their_mean_size": 42.0}, "PBEsol against HSE06": {"on_each_member's_sign": {"agree": 10, "disagree": 0}, "on_each_pair's_order": {"agree": 33, "disagree": 3, "too_close_to_tell": 9}, "mean_difference": -0.258, "mean_absolute_difference_as_percent_of_the_mean_size": 11.5, "mean_absolute_difference_in_changes_between_members_as_percent_of_their_mean_size": 107.4}, "DD-PBE0 against HSE06": {"on_each_member's_sign": {"agree": 9, "disagree": 0}, "on_each_pair's_order": {"agree": 26, "disagree": 0, "too_close_to_tell": 10}, "mean_difference": -0.0104, "mean_absolute_difference_as_percent_of_the_mean_size": 1.1, "mean_absolute_difference_in_changes_between_members_as_percent_of_their_mean_size": 35.3}}}]}